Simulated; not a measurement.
{"formula": "Rb6TcP4", "space_group": "P6_3mc", "property": "magnetic ground state among collinear orders", "method": {"name": "r²SCAN+rVV10", "program": "dft", "known_error": "On metals with no moment on V to Ni or in an f shell in our tests, it told rightly whether a magnet has a net moment or is an antiferromagnet in 4 of 7, gave moments to 7 of 18 that have no magnetic order, and made weak magnets' moments several times too large. Its competing phases and elements may have used any of our builds. Put on one zero, their energies agreed within 0.13 meV per atom in nine of ten, but about one magnetic run in fifty ended in another state."}, "notes": ["The moments are spins alone, and a site's is that within a sphere whose radius is about 0.4 of its atom's shortest bond."], "caution": "Some of these results are doubtful; see the notes after them.", "structure": {"cell": {"a": 10.355, "c": 8.169}, "sites": [["Rb", "6c", 0.1426, 0.8574, 0], ["Rb", "6c", 0.4671, 0.5329, 0.3124], ["Tc", "2b", "1/3", "2/3", 0.707], ["P", "2b", "1/3", "2/3", 0.9848], ["P", "6c", 0.2138, 0.7862, 0.6179]], "relaxed_in": "r²SCAN+rVV10", "starting_structure": "a guess, made by putting other elements into another crystal's structure, and relaxing or resizing it with learned potentials"}, "values": {"magnetic_order": "antiferromagnetic", "kind_of_order_is_decided_in_this_method": false, "net_moment_μB_per_formula_unit": 0.0, "site_moments_μB": {"Tc": [0.25, -0.25]}, "list_of_orders": [{"order": "spins opposed in 2/3 of the Tc–Tc pairs at 7.24 Å", "energy_meV_per_magnetic_atom": -1.7}, {"order": "the ground state's order (spins opposed in all of the Tc–Tc pairs at 7.24 Å)", "energy_meV_per_magnetic_atom": -1.4}, {"order": "parallel spins", "energy_meV_per_magnetic_atom": 0}, {"order": "spins opposed in 1/3 of the Tc–Tc pairs at 7.24 Å", "energy_meV_per_magnetic_atom": 0.6}]}, "ground_state": {"method": "r²SCAN+rVV10", "program": "dft", "energy_above_hull_meV_per_atom": 0}, "notes_on_the_results": {"notes": ["By their coarse meshes of k-points, the list's energies can be several meV off.", "The magnetic order is undecided, since the lowest states are too close to rank with confidence. One of them has a net moment of 0.9 μB per formula unit, and the values are for another. Spins are opposed in all of the Tc–Tc pairs at 7.24 Å and in none at 8.17 Å. The spins form alternating (001) layers, 4.1 Å apart. DFT often gives a metal weak moments that the real one lacks, so this one's may not be real.", "This is the lowest state found from six collinear starts. The list's distances and energies, per Tc, are from rougher runs with fewer k-points, on the structure relaxed from parallel spins. With the two compared states relaxed and with the full k-points, this state lies 1.7 meV per Tc below parallel spins. The order that is lowest in the list has no final run to set against this one, so the pattern of the opposed spins is in doubt. The list leaves out further states, from +6.1 up.", "The ground state's Fermi level lies about 0.2 eV above a gap of about 0.5 eV, with 2 electrons between them for every 22 atoms."]}}